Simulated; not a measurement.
{"formula": "Li2HfCl6", "space_group": "P-31c", "property": "Bader charges", "method": {"name": "r²SCAN+rVV10, with Bader's analysis of the density", "program": "our DFT code", "known_error": "In our tests on over 100 crystals, our DFT code's and VASP's mean charges of an element differed by 0.01 e in the median, and by about 0.3 e at most, in perchlorates, where our DFT code's match a calculation with all the electrons."}, "notes": ["A Bader charge is not an oxidation state: in a salt it's usually smaller, and in an alloy it also counts how the atoms share the space.", "Our own script averages the atoms' charges, and gives any maximum of the density on a bond between two like atoms of a non-metal or metalloid to those atoms.", "The values leave out spin–orbit coupling.", "The remaining notes are on the crystal's structure and ground state.", "The gap of a halide in r²SCAN+rVV10 is typically 25 to 35% too narrow, by our tests."], "caution": "The crystal's structure or ground state is in some doubt; see the notes after the results.", "values": {"mean_charges_e": {"Li": 0.91, "Hf": 2.5, "Cl": -0.72}, "mean_basin_volumes_Å3": {"Li": 3.6, "Hf": 11.3, "Cl": 30.1}}, "structure": {"cell": {"a": 6.286, "c": 11.657}, "sites": [["Li", "2a", 0, 0, 0.25], ["Li", "2c", "1/3", "2/3", 0.25], ["Hf", "2d", "2/3", "1/3", 0.25], ["Cl", "12i", 0.0117, 0.3446, 0.6308]], "relaxed_in": "r²SCAN+rVV10", "starting_structure": "a guess, made by putting other elements into another crystal's structure, and relaxing or resizing it with learned potentials"}, "ground_state": {"method": "r²SCAN+rVV10", "program": "our DFT code", "energy_above_hull_meV_per_atom": 0, "magnetic_order": "none"}, "notes_on_the_results": {"notes": ["The remaining notes are on the crystal's structure and ground state.", "Learned potentials relaxed some other structures of this formula and put them higher, and DFT didn't calculate them, so one may still be lower."]}, "run_times": {"this_property": ["Our DFT code, r²SCAN+rVV10 single point with Bader charges (18 atoms, 144 k-points): 13 s on 16 vCPUs (Intel Xeon)."]}}